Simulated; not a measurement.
{"formula": "YAgAs2", "space_group": "Pnma", "property": "orbital make-up of the electronic states", "method": {"name": "r²SCAN, with Löwdin's projections of the states", "program": "our DFT code", "known_error": "In our tests on 61 crystals, our DFT code and VASP agreed within 0.05 eV on a centre and 1 point on a share nine times in ten, but another choice of orbitals often changes a share by 10 to 60% of itself, and typically moves a centre by 0.1 eV, or by 0.3 for an early metal's d and 0.7 for a metal's p."}, "notes": ["Our DFT code projects the states on free atoms' orbitals, made orthogonal by Löwdin's method, and our own script averages over energy, so counts and shares are approximate.", "A shell's centre is the mean energy of the middle 80% of its filled states, over all its element's atoms, and its marks are the means around their 10% and 90% points. Its count includes its share of the bonds, so a formally empty shell has one too.", "Energies are from the Fermi level, and states are counted down to −12 eV, or −17 for Y 4d, As 4s and As 4p. A shell may have gaps between its marks, so its centre is a mean and needn't be a level. Weight in a distant band can pull a mark far out, and the centre too.", "Densities of states are of both spins, and are converged to about 5%, except beside narrow peaks and in dips. Those at the Fermi level are averaged over about 0.1 eV, so beside a steep edge they take in its tail.", "The rest of the states lies in shells that aren't named, such as most elements' outer s, or in no orbital, as between the atoms. Most metals' empty p shells aren't projected on, so their neighbours' counts and shares take in part of that weight.", "The d shell of Y is wide enough to take in part of the neighbours' states, so its weight in the filled states and at the Fermi level can be too high."], "structure": {"cell": {"a": 21.078, "b": 3.95, "c": 3.969}, "sites": [["Y", "4c", 0.1133, 0.25, 0.2327], ["Ag", "4c", 0.25, 0.25, 0.7316], ["As", "4c", 0.0015, 0.25, 0.7078], ["As", "4c", 0.3427, 0.25, 0.2323]], "relaxed_in": "r²SCAN", "starting_structure": "a guess, made by putting other elements into another crystal's structure, and relaxing or resizing it with learned potentials"}, "values": {"filled_shells": {"Y 4d": {"electrons_per_atom": 2.1, "centre_eV": null, "lower_mark_eV": null, "upper_mark_eV": -0.8}, "Ag 4d": {"electrons_per_atom": 9.8, "centre_eV": -4.77, "lower_mark_eV": -5.9, "upper_mark_eV": -3.1}, "As 4s": {"electrons_per_atom": 1.6, "centre_eV": -10.86, "lower_mark_eV": -12.9, "upper_mark_eV": -6.3}, "As 4p": {"electrons_per_atom": 3.7, "centre_eV": -2.94, "lower_mark_eV": -6.0, "upper_mark_eV": -0.9}}, "states_at_the_fermi_level_per_eV_per_atom": 0.12, "mean_states_per_eV_per_atom_in_ranges_from_the_fermi_level": {"−1.5 to 0 eV": 0.48, "−0.3 to 0 eV": 0.11, "0 to 0.3 eV": 0.096, "0 to 1.5 eV": 0.17}, "shares_at_the_fermi_level_percent": {"As 4p": 66, "Y 4d": 18, "Ag 4d": 7, "As 4s": 5, "the rest": 4}, "states_at_the_fermi_level_per_eV_per_atom_of_its_element": {"Y 4d": 0.085, "Ag 4d": 0.032, "As 4s": 0.012, "As 4p": 0.16}}, "ground_state": {"method": "r²SCAN", "program": "our DFT code", "energy_above_hull_meV_per_atom": 44, "magnetic_order": "none"}, "notes_on_the_results": {"notes": ["Part of Y 4d lies far down, among the s bands, which pull its lower mark down to −9.6 eV, and can pull its centre too, which comes out at −2.99 eV, so neither is given as a value.", "Within 1.5 eV of the Fermi level the density of states, per eV and atom and averaged over about 0.1 eV, is highest (0.79) at −1.25 eV. Within 1.5 eV of the Fermi level it is lowest (0.090) at +0.20 eV."]}, "run_times": {"this_property": ["Our DFT code, r²SCAN single point with density of states (16 atoms, 243 k-points, 1,156-point k-mesh for the density of states): 75 s on 16 vCPUs (AMD EPYC)."]}}